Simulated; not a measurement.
{"formula": "BaAu2GeS4", "space_group": "C222_1", "property": "Bader charges", "method": {"name": "r²SCAN, with Bader's analysis of the density", "program": "our DFT code", "known_error": "In our tests on over 100 crystals, our DFT code's and VASP's mean charges of an element differed by 0.01 e in the median, and by about 0.3 e at most, in perchlorates, where our DFT code's match a calculation with all the electrons."}, "notes": ["A Bader charge is not an oxidation state: in a salt it's usually smaller, and in an alloy it also counts how the atoms share the space.", "Our own script averages the atoms' charges, and gives any maximum of the density on a bond between two like atoms of a non-metal or metalloid to those atoms.", "The values leave out spin–orbit coupling.", "The remaining notes are on the crystal's structure and ground state.", "The gap in r²SCAN is typically 20 to 30% too narrow, by our tests."], "values": {"mean_charges_e": {"Ba": 1.57, "Au": 0.09, "Ge": 1.38, "S": -0.78}, "mean_basin_volumes_Å3": {"Ba": 28.0, "Au": 25.6, "Ge": 13.0, "S": 26.8}}, "structure": {"cell": {"a": 6.471, "b": 11.122, "c": 11.096}, "sites": [["Ba", "4b", 0, 0.2272, 0.25], ["Au", "8c", 0.0207, 0.0925, 0.5932], ["Ge", "4a", 0.4791, 0, 0], ["S", "8c", 0.1806, 0.335, 1], ["S", "8c", 0.2167, 0.4903, 0.3324]], "relaxed_in": "r²SCAN", "starting_structure": "a guess, made by putting other elements into another crystal's structure, and relaxing or resizing it with learned potentials"}, "ground_state": {"method": "r²SCAN", "program": "our DFT code", "energy_above_hull_meV_per_atom": 0, "magnetic_order": "none"}, "run_times": {"this_property": ["Our DFT code, r²SCAN single point with Bader charges (16 atoms, 108 k-points): 40 s on 4 vCPUs (AMD EPYC)."]}}